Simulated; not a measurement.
{"formula": "Ce4NiOS6", "space_group": "P6_3mc", "property": "magnetic ground state among collinear orders", "method": {"name": "r²SCAN", "program": "dft", "known_error": "On compounds of Ce, Yb and the actinides in our tests, it told rightly whether a magnet has a net moment or is an antiferromagnet in 29 of 41, and gave moments to 30 of 43 that have no magnetic order. Its competing phases and elements may have used any of our builds. Put on one zero, their energies agreed within 0.13 meV per atom in nine of ten, but about one magnetic run in fifty ended in another state."}, "notes": ["The moments are spins alone, and a site's is that within a sphere whose radius is about 0.4 of its atom's shortest bond.", "A label such as Ce1 counts that element's sites, in the structure's order.", "The polarisation is averaged over about 0.1 eV.", "r²SCAN leaves the 4f electron of trivalent Ce at the Fermi level, which can make an insulator a metal. A partly filled 4f shell has several states in r²SCAN, and a calculation can end in one that is up to 0.1 eV per atom above the lowest.", "Without a U, r²SCAN can turn an insulating sulfide or selenide with moments into a metal, as r²SCAN did GaV₄S₈ in our tests, though most such metals had no gap in HSE06 either.", "r²SCAN can give a metal moments that are too large, or that the real one lacks, and can choose the wrong order.", "The moment on Ce is the spin alone, without the orbital moment, which opposes the spin and is usually larger."], "caution": "Some of these results are doubtful; see the notes after them.", "values": {"magnetic_order": "ferrimagnetic", "kind_of_order_is_decided_in_this_method": true, "net_moment_μB_per_formula_unit": 2.0, "magnetisation_T": 0.093, "site_moments_μB": {"Ce1": 0.87, "Ce2": 0.68, "Ni": -0.69, "S1": -0.07, "S2": -0.05}, "spin_polarisation_at_fermi_level_percent": 100, "whole_band_gap_of_the_insulating_spin_eV": 1.66, "list_of_orders": [{"order": "spins opposed in all of the Ni–Ni pairs at 3.44 Å, 2/3 of the Ce2–Ce2 pairs at 3.86 Å, 1/3 of the Ce1–Ce2 pairs at 3.87 Å and all of the Ce2–Ni pairs at 3.22 Å (0.5 μB on Ni)", "energy_meV_per_magnetic_atom": -40}, {"order": "the ground state's order (spins opposed in none of the Ni–Ni pairs at 3.44 Å, none of the Ce2–Ce2 pairs at 3.86 Å, none of the Ce1–Ce2 pairs at 3.87 Å and all of the Ce2–Ni pairs at 3.22 Å) with another filling of the orbitals", "energy_meV_per_magnetic_atom": -6.1}, {"order": "the ground state's order (spins opposed in none of the Ni–Ni pairs at 3.44 Å, none of the Ce2–Ce2 pairs at 3.86 Å, none of the Ce1–Ce2 pairs at 3.87 Å and all of the Ce2–Ni pairs at 3.22 Å)", "energy_meV_per_magnetic_atom": -4.9}]}, "structure": {"cell": {"a": 9.133, "c": 6.926}, "sites": [["Ce", "2b", "1/3", "2/3", 0], ["Ce", "6c", 0.1928, 0.8072, 0.4588], ["Ni", "2a", 0, 0, 0.1319], ["O", "2b", "1/3", "2/3", 0.3477], ["S", "6c", 0.1339, 0.8661, 0.0689], ["S", "6c", 0.4684, 0.5316, 0.7363]], "relaxed_in": "r²SCAN", "starting_structure": "a guess, made by putting other elements into another crystal's structure, and relaxing or resizing it with learned potentials"}, "ground_state": {"method": "r²SCAN", "program": "dft", "energy_above_hull_meV_per_atom": 30}, "notes_on_the_results": {"notes": ["By their coarse meshes of k-points, the list's energies can be several meV off.", "Spins are opposed in all of the Ce2–Ni pairs at 3.28 Å and in none of the Ni–Ni pairs at 3.46 Å.", "This is the lowest state found from 82 collinear starts. The list's distances and energies, per Ce or Ni atom, are from rougher runs with fewer k-points, on the structure to which parallel spins first relaxed. With the two compared states relaxed and with the full k-points, the lowest of them no longer lies lower. Some spins of a parallel start turned over by themselves, so there is no relaxed parallel state to compare with. The list leaves out further states, from −1.4 up.", "It is a half-metal, with its gap in the minority spin."]}}